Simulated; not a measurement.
{"series": "Adsorption of Ti(OiPr)4 on fluorinated crystalline oxides", "what_changes": "the oxide", "about": "These values are gathered from the members' own records, and the series may have further members that aren't given here. A pair of members is compared in the methods that have both. The methods disagree on it if two put it in opposite orders, each by more than any stated margin, and it's otherwise too close to tell if one is within that margin. Signs are counted likewise. A percentage is null where the mean size is within the margin. Agreement between methods doesn't show that they're right.", "quantities": [{"quantity": "adsorption energy, in eV", "methods_and_checks": ["Plane-wave PAW DFT, with one adsorbate in a periodic slab's cell. A learned potential proposed the poses, r²SCAN+rVV10 relaxed the best, and the other functionals took its lowest structure, which they relaxed again on metals and left as it was elsewhere, so another form may be lower in them. Each value is for the lowest structure found in which the adsorbate stays whole, counted from the clean slab and the free adsorbate, and is negative for binding. A member that reacted in every start, or in effect in its lowest structure, is missing. Reactions weren't searched for and no barrier was calculated, so a member with no remark on a lower product may be only metastable too. Members can also differ in their cell, as each one's coverage shows, and unlike surfaces in their slab's thickness and in how fully they're ended."], "members": [{"member": "fluorinated α-Al₂O₃(0001), with 15.3 bridging F per nm²", "note": "0.7 per nm²; no bond to the surface; its class is unchecked against measurements", "r²SCAN+rVV10": -0.82, "rev-vdW-DF2": -0.7, "RPBE-D3": -0.84, "HSE06-D3": -0.99, "ωB97M-V": -0.9}, {"member": "fluorinated wurtzite ZnO(10-10), with 11.9 F per nm²", "note": "0.5 per nm²; Ti bonded to the surface's F at 2.15 Å, with 1 Zn–O bond of the slab opened; counted from a metastable form of the clean slab; its class is unchecked against measurements", "r²SCAN+rVV10": -2.42, "rev-vdW-DF2": -1.96, "RPBE-D3": -1.79, "HSE06-D3": -2.2, "ωB97M-V": -2.37}, {"member": "fluorinated β-Ga₂O₃(010), with 2.9 terminal F and 8.7 bridging F per nm²", "note": "0.5 per nm²; Ti bonded to the surface's F at 2.00 Å; counted from a metastable form of the clean slab; its class is unchecked against measurements", "r²SCAN+rVV10": -3.48, "rev-vdW-DF2": -2.78, "RPBE-D3": -2.37, "HSE06-D3": -3.16, "ωB97M-V": -3.44}, {"member": "fluorinated bixbyite Y₂O₃(111), with 3.1 bridging F per nm²", "note": "0.5 per nm²; Ti bonded to the surface's O at 1.95 Å; its class is unchecked against measurements", "r²SCAN+rVV10": -3.3, "rev-vdW-DF2": -2.73, "RPBE-D3": -2.5, "HSE06-D3": -3.52, "ωB97M-V": -3.43}, {"member": "fluorinated monoclinic ZrO₂(-111), with 18.0 F per nm²", "note": "0.6 per nm²; O bonded to the surface's Zr at 2.12 Å, with 2 Zr–O and 2 Zr–F bonds of the slab opened; counted from a metastable form of the clean slab; its class is unchecked against measurements", "r²SCAN+rVV10": -2.4, "rev-vdW-DF2": -1.91, "RPBE-D3": -1.65, "HSE06-D3": -2.44, "ωB97M-V": -2.51}, {"member": "fluorinated bixbyite In₂O₃(111), with 3.4 bridging F per nm²", "note": "0.6 per nm²; Ti bonded to the surface's O at 2.10 Å, with 1 In–F bond of the slab opened; its class is unchecked against measurements", "r²SCAN+rVV10": -2.92, "rev-vdW-DF2": -2.23, "RPBE-D3": -1.91, "HSE06-D3": -2.85, "ωB97M-V": -2.97}, {"member": "fluorinated rutile SnO₂(110), with 4.7 terminal F and 4.7 bridging F per nm²", "note": "0.6 per nm²; no bond to the surface; on a denser k-mesh than usual; this state may have a partly filled band, so its energy may depend more than usual on the coverage; its class is unchecked against measurements; its own record has a doubt", "r²SCAN+rVV10": -1.26, "rev-vdW-DF2": -1.31, "RPBE-D3": -1.29}, {"member": "fluorinated monoclinic HfO₂(-111), with 18.3 F per nm²", "note": "0.6 per nm²; O bonded to the surface's Hf at 2.16 Å, with 1 Hf–O and 3 Hf–F bonds of the slab opened; counted from a metastable form of the clean slab; its class is unchecked against measurements", "r²SCAN+rVV10": -2.69, "rev-vdW-DF2": -2.03, "RPBE-D3": -1.73, "HSE06-D3": -2.65, "ωB97M-V": -2.9}], "agreement": {"margin": 0.05, "all methods": {"on_each_member's_sign": {"agree": 8, "disagree": 0}, "on_each_pair's_order": {"agree": 25, "disagree": 3}}, "rev-vdW-DF2 against r²SCAN+rVV10": {"on_each_member's_sign": {"agree": 8, "disagree": 0}, "on_each_pair's_order": {"agree": 26, "disagree": 0, "too_close_to_tell": 2}, "mean_difference": 0.455, "mean_absolute_difference_as_percent_of_the_mean_size": 19.4, "mean_absolute_difference_in_changes_between_members_as_percent_of_their_mean_size": 28.6}, "RPBE-D3 against r²SCAN+rVV10": {"on_each_member's_sign": {"agree": 8, "disagree": 0}, "on_each_pair's_order": {"agree": 25, "disagree": 2, "too_close_to_tell": 1}, "mean_difference": 0.651, "mean_absolute_difference_as_percent_of_the_mean_size": 27.5, "mean_absolute_difference_in_changes_between_members_as_percent_of_their_mean_size": 46.2}, "HSE06-D3 against r²SCAN+rVV10": {"on_each_member's_sign": {"agree": 7, "disagree": 0}, "on_each_pair's_order": {"agree": 19, "disagree": 1, "too_close_to_tell": 1}, "mean_difference": 0.0314, "mean_absolute_difference_as_percent_of_the_mean_size": 6.0, "mean_absolute_difference_in_changes_between_members_as_percent_of_their_mean_size": 24.4}, "ωB97M-V against r²SCAN+rVV10": {"on_each_member's_sign": {"agree": 7, "disagree": 0}, "on_each_pair's_order": {"agree": 19, "disagree": 0, "too_close_to_tell": 2}, "mean_difference": -0.07, "mean_absolute_difference_as_percent_of_the_mean_size": 3.7, "mean_absolute_difference_in_changes_between_members_as_percent_of_their_mean_size": 11.5}}}]}